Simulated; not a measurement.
{"title": "Diffusion of Na through TiN, as an interstitial", "series": ["Guests in TiN, between the sites", "Na in conducting nitrides, between the sites"], "method": "Plane-wave PAW DFT in our DFT code, in a neutral periodic cell of the ideal crystal, of fixed size, at 0 K, with no zero-point energy or spin–orbit coupling. The learned potential PET-OMat-S 1.0 proposed starting structures, and gives none of the values. r²SCAN relaxed them with quicker settings: a 2×2×2 k-mesh, a smearing of 0.2 eV, coarser grids, larger cores for a host's late metals, and plane waves that fade out around 390 eV. r²SCAN's energies are single points at those structures, on a 6×6×6 mesh (interpolated from a coarser one) with that cutoff at 510 eV and a search for lower electronic and magnetic states, and are extrapolated from a smearing of 0.1 eV to none. PBEsol, RPBE and optB86b-vdW gave single points on the coarse mesh, with spin only where r²SCAN has moments and with those structures stretched to each one's own lattice, and take r²SCAN's correction for the mesh.", "search": "The potential found 7 forms and tried 17 paths between them. r²SCAN then made 10 relaxations, screened the saddles that could matter by single points, and made 1 climbing-image elastic band, from bent starts. No saddle's vibrations were calculated. The search lets the guest push out a host atom that stays near, but adds no other defect to the ideal crystal. This is diffusion through the perfect lattice, while in a real film grain boundaries are often much faster.", "definitions": "The migration barrier is the highest saddle of the lowest path found on which the guest can travel without end, over the defect's lowest form. The highest saddle over the guest's own element is the solution energy plus the barrier. The guest comes from body-centred cubic Na. A relaxation volume is by how much the defect would swell a free crystal, and directions are on the conventional cell's three axes.", "known_errors": "Interstitials' barriers in compounds haven't been checked against measurements. In tests, a final mesh 1.6 times as dense moved 9 barriers by 0.01 eV on average (0.4% of their size, and 0.03 eV at most), and 21 vacancies' formation energies by 0.03 eV on average (1.4% of their size, and 0.13 eV at most). Cells of twice the size moved 14 barriers by 0.09 eV on average (3.0% of their size, and 0.39 eV at most), and 12 vacancies' formation energies by 0.07 eV on average (2.3% of their size, and 0.29 eV at most). VASP in our DFT code's place moved 7 barriers by 0.01 eV on average (0.3% of their size, and 0.02 eV at most), and 4 vacancies' formation energies by 0.01 eV on average (0.3% of their size, and 0.02 eV at most). The search can miss a lower path or form. Of 53 routes that a test searched again, twice as hard and with other potentials, 4 ended with a saddle or a resting form over 0.1 eV lower, and 2 with one that much higher, by up to 23% of the barrier. ", "host": {"name": "TiN", "structure": "rock salt", "space_group": "Fm-3m (225)", "r²SCAN lattice constants, Å": [4.232, 4.232, 4.232], "r²SCAN bulk modulus, GPa": 296, "supercell": "128 sites, at least 11.97 Å from their images", "formation energy, eV per atom": {"r²SCAN": -1.95, "PBEsol": -1.93, "RPBE": -1.52, "optB86b-vdW": -1.94}, "r²SCAN mean Bader charges, e": {"Ti": 1.83, "N": -1.83}, "r²SCAN chemical potentials, in eV from the pure elements'": {"Ti-rich (where N vacancies cost nothing)": {"Ti": -0.89, "N": -3.01}, "N-rich (where Ti vacancies cost nothing)": {"Ti": -3.11, "N": -0.8}}}, "values": {"migration barrier, eV": {"r²SCAN": 0.75, "PBEsol": 0.75, "RPBE": 0.63, "optB86b-vdW": 0.74}, "solution energy, eV": {"r²SCAN": 9.87, "PBEsol": 10.1, "RPBE": 9.76, "optB86b-vdW": 9.8}, "highest saddle over the guest's own element, eV": {"r²SCAN": 10.62, "PBEsol": 10.85, "RPBE": 10.39, "optB86b-vdW": 10.54}, "directions": "That barrier is for travel in all three dimensions.", "agreement": "r²SCAN, PBEsol, RPBE and optB86b-vdW put the migration barrier from 0.63 to 0.75 eV, a spread of 16% of r²SCAN's value."}, "rates": {"about": "Each is log₁₀ of a rate in s⁻¹, as ν exp(−E/kT) with that functional's energy. ν is 6 THz, the frequency in a sine-shaped well of the limiting hop's r²SCAN height, length and mass. That leaves out the entropy and the number of equivalent hops, which can add two or more decades, and an error of 0.1 eV is 0.75 decades at 400 °C.", "one interstitial's passages over the highest saddle": {"100 °C": {"r²SCAN": 2.6, "PBEsol": 2.7, "RPBE": 4.3, "optB86b-vdW": 2.8}, "400 °C": {"r²SCAN": 7.1, "PBEsol": 7.2, "RPBE": 8.1, "optB86b-vdW": 7.3}, "800 °C": {"r²SCAN": 9.2, "PBEsol": 9.3, "RPBE": 9.8, "optB86b-vdW": 9.3}}}, "the lowest form, in r²SCAN": {"form": "The guest lies off the sites, 1.83 Å from the nearest.", "guest's nearest atoms' distances, Å": {"N": [1.99, 1.99, 1.99, 1.99], "Ti": [2.19, 2.19, 2.19, 2.19]}, "guest's Bader charge, e": 0.73, "guest's Bader volume, Å³": 4.8, "guest's moment, μB": 0.0, "relaxation volume, Å³": 17.6, "atoms around the guest (x y z from it, Å)": "N -1.15 -1.15 -1.15; N -1.14 1.15 1.15; N 1.15 1.15 -1.14; N 1.15 -1.15 1.15; Ti -1.26 1.27 -1.26; Ti -1.26 -1.27 1.27; Ti 1.27 -1.26 -1.26; Ti 1.27 1.27 1.27"}, "the highest saddle, in r²SCAN": {"on a hop in which": "the guest moves 2.12 Å", "guest's nearest atoms' distances, Å": {"N": [1.89, 1.89], "Ti": [2.06, 2.06]}, "guest's Bader charge, e": 0.75, "guest's Bader volume, Å³": 5.1, "guest's moment, μB": 0.0, "relaxation volume, Å³": 19.1, "atoms around the guest (x y z from it, Å)": "N -1.34 0.00 1.34; N 1.34 0.00 -1.34; Ti 1.46 0.00 1.45; Ti -1.46 0.00 -1.46; N 1.05 2.00 1.05; N -1.06 -2.00 -1.06; N 1.06 -2.01 1.05; N -1.06 2.01 -1.06; Ti -1.14 2.15 1.13; Ti -1.14 -2.15 1.13; Ti 1.13 2.15 -1.14; Ti 1.13 -2.15 -1.14; Ti -1.12 0.00 3.26; Ti 3.27 0.00 -1.12; Ti -3.27 0.00 1.12; Ti 1.12 0.00 -3.27; N 1.06 0.00 3.32; N 3.32 0.00 1.06; N -3.32 0.00 -1.06; N -1.06 0.00 -3.32"}, "path": {"about": "Energies here are r²SCAN's with the quicker settings, over form A, which is the lowest with the final ones. These hops can be repeated without end, and each round advances the guest by 1.5 Å along [0 1 -1] on average.", "forms": {"A": {"energy, eV": 0.0, "form": "The guest lies off the sites, 1.83 Å from the nearest."}}, "hops": [{"from": "A", "to": "A", "in which": "the guest moves 2.12 Å", "top, eV": 0.78}]}, "run_times": ["r²SCAN relaxation of the perfect supercell, in our DFT code (128 atoms): 56 s on 16 vCPUs (AMD EPYC).", "r²SCAN single points at the full cutoff, on the fine mesh with a search for lower electronic states, and on the coarse mesh, in our DFT code, 3 runs (128 to 129 atoms): 344 to 883 s each on 32 vCPUs (AMD EPYC).", "single points in PBEsol, RPBE, optB86b-vdW, in our DFT code, 2 runs (128 to 129 atoms): 128 to 1,646 s each on 8 vCPUs (AMD EPYC, Intel Xeon).", "relaxations of a reference crystal or molecule in each functional, in our DFT code, 8 runs (2 atoms): 6 to 14 s each on 8 vCPUs (AMD EPYC).", "a search for forms and paths with the learned potential PET-OMat-S 1.0, which only proposes structures (129 atoms): 679 s on 8 vCPUs (Intel Xeon).", "a stretch of the search for the lowest path, which is many r²SCAN relaxations and elastic bands, in our DFT code (129 atoms): 698 s on 16 vCPUs (AMD EPYC)."]}